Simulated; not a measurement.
{"formula": "La2Pd9Al", "space_group": "Cmmm", "property": "plasma frequency and Fermi velocity", "method": {"name": "r²SCAN", "program": "The DFT code and BoltzTraP2 26.3.1", "known_error": "In our tests on 28 metals, its plasma frequencies missed the measured ones by 13% in the median and were mostly too high, most of all in the magnets Fe and FeSn, at 1.7 and 2.6 times the measured."}, "notes": ["BoltzTraP2 interpolated the bands from 1144 irreducible k-points. The sums over the Fermi surface are at 300 K, without spin–orbit coupling. The plasma frequency is Drude's, unscreened. All electrons are taken to have one mean free path λ, which isn't calculated. Correlations that make electrons heavier are left out."], "values": {"plasma_frequency_eV": 3.57, "rms_fermi_velocity_1e5_m_per_s": 4.68, "resistivity_times_mean_free_path_1e-16_ohm_m2": 19.0, "lowest_plasma_frequency_eV": 3.02, "highest_plasma_frequency_eV": 4.15, "resistivity_times_mean_free_path_along_best_axis_1e-16_ohm_m2": 14.2, "resistivity_times_mean_free_path_along_worst_axis_1e-16_ohm_m2": 27.0}, "structure": {"cell": {"a": 5.492, "b": 8.964, "c": 8.94}, "sites": [["La", "4k", 0, 0, 0.2336], ["Pd", "2b", 0.5, 0, 0], ["Pd", "4e", 0.25, 0.25, 0], ["Pd", "4f", 0.25, 0.25, 0.5], ["Pd", "8n", 0, 0.3401, 0.2556], ["Al", "2c", 0.5, 0, 0.5]], "relaxed_in": "r²SCAN", "starting_structure": "a guess, made by putting other elements into another crystal's structure, and relaxing or resizing it with learned potentials"}, "ground_state": {"method": "r²SCAN", "program": "dft", "energy_above_hull_meV_per_atom": 20, "magnetic_order": "none"}, "notes_on_the_results": {"notes": ["The plasma frequency is 4.15 eV along b, 3.45 along a and 3.02 along c, with a root mean square of 3.57. On their own k-mesh, these sums have 0.41 states per eV and atom at the Fermi level.", "The resistivity times λ is 14.2 × 10⁻¹⁶ Ω m² along b, 19.9 along a and 27.0 along c, with a harmonic mean of 19.0."]}, "run_times": {"this_property": ["r²SCAN single point with band energies, 8 runs (12 atoms, 240 k-points): from 11 s (bands at 80 k-points) to 41 s (bands at 572 k-points) on 16 vCPUs (AMD EPYC), summing to 3.7 min.", "BoltzTraP2, band interpolation and Boltzmann transport, 4 runs (12 atoms, 8 bands): from 3 s (80 irreducible k-points) to 10 s (1,144 irreducible k-points) on 4 vCPUs (Intel Xeon), summing to 23 s.", "Together these used 60 vCPU-minutes."]}}